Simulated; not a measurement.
{"material": "amorphous Si₉₄Y₆ oxynitride with 37% N", "family": "silicate, aluminate and oxynitride glasses", "design": {"Al": 0, "Mg": 0, "Sr": 0, "La": 0, "Y": 6, "Sc": 0, "Ta": 0, "Ti": 0, "nitrogen": 37}, "nominal_atomic_percent": {"Si": 35.31, "Y": 2.25, "O": 39.34, "N": 23.1}, "method": "One small cell of this glass, which a learned potential quenched from the melt. r²SCAN in the DFT code relaxed the atoms without spin, in a cell whose volume the potential had set, and HSE06 was run on the result. A gap lies between a cell's highest filled and lowest empty levels at Γ, so tail and defect states count. The formation energy is from the elements' crystals and O₂ and N₂ molecules, with no correction. The quench is many orders of magnitude faster than any real melt's, and the glass has no hydrogen or pores, so a deposited film may be denser or lighter. This composition may crystallise, unmix or lose nitrogen when it is really melted.", "check_against_measurements": "None of these values has been checked against measurements.", "atoms_in_the_cell": {"N": 18, "O": 30, "Si": 27, "Y": 2}, "shows_crystalline_order": false, "formation_energy_ev_per_atom": -2.172, "r2scan_gap_ev": 3.827, "hse06_gap_ev": 4.763, "relaxation": {"converged": true, "steps": 6, "energy_change_ev": -0.074, "largest_force_left_ev_per_angstrom": 0.028}, "structure_from_the_learned_potential": {"cubic_cell_side_angstrom": 9.947, "positions_angstrom": {"N": [[0.752, 2.511, 0.1], [9.073, 2.658, 5.309], [5.408, 7.511, 2.939], [8.902, 0.313, 0.305], [1.49, 4.343, 8.41], [9.034, 4.851, 9.722], [0.832, 9.786, 1.888], [0.218, 5.797, 2.465], [8.7, 5.515, 4.86], [7.429, 5.987, 1.202], [0.282, 8.003, 4.422], [1.919, 6.564, 6.206], [2.753, 8.472, 3.776], [6.705, 1.095, 2.116], [2.921, 5.552, 3.758], [4.066, 4.878, 7.033], [1.526, 9.055, 9.235], [9.215, 2.181, 2.539]], "O": [[8.118, 0.415, 6.59], [7.089, 3.47, 3.654], [6.394, 4.824, 8.741], [5.463, 9.73, 4.28], [7.079, 8.104, 5.418], [6.912, 8.423, 7.999], [6.833, 8.585, 0.957], [4.461, 7.378, 5.361], [1.033, 0.823, 4.286], [6.537, 4.199, 6.011], [4.262, 9.861, 1.998], [2.309, 4.393, 1.358], [3.116, 7.675, 1.151], [4.47, 1.975, 3.717], [2.73, 6.609, 8.788], [9.659, 7.491, 0.456], [1.77, 9.13, 6.508], [5.322, 2.643, 7.663], [8.132, 7.566, 3.012], [3.015, 0.932, 7.974], [9.323, 8.012, 6.945], [7.145, 3.316, 0.94], [3.497, 2.966, 9.345], [6.217, 0.55, 9.353], [3.215, 2.495, 6.168], [5.093, 9.891, 6.874], [0.49, 1.148, 7.378], [8.792, 2.918, 7.928], [1.358, 3.423, 3.669], [4.354, 8.627, 9.031]], "Si": [[7.852, 8.738, 6.718], [2.122, 3.579, 9.909], [0.749, 7.835, 6.085], [2.559, 5.546, 7.561], [5.615, 4.256, 7.428], [0.205, 2.288, 3.995], [5.708, 8.103, 4.566], [1.612, 0.125, 7.88], [9.899, 3.652, 8.893], [7.932, 4.077, 5.002], [0.216, 9.008, 0.454], [5.601, 9.391, 8.301], [7.192, 0.184, 0.66], [1.664, 4.853, 2.822], [5.26, 0.79, 2.946], [1.142, 9.246, 3.503], [7.341, 4.694, 0.101], [7.54, 2.581, 2.35], [0.015, 1.375, 1.215], [6.867, 7.365, 2.001], [3.889, 8.317, 2.415], [2.955, 8.016, 9.507], [9.261, 6.629, 3.79], [2.95, 6.902, 4.77], [9.048, 1.752, 6.783], [9.215, 6.038, 1.022], [3.708, 2.436, 7.774]], "Y": [[3.577, 0.39, 5.505], [4.205, 3.892, 4.783]]}}, "structure_relaxed_by_dft": {"cubic_cell_side_angstrom": 9.947, "positions_angstrom": {"N": [[0.748, 2.501, 0.099], [9.074, 2.666, 5.323], [5.428, 7.504, 2.939], [8.884, 0.316, 0.315], [1.494, 4.33, 8.401], [9.047, 4.831, 9.729], [0.814, 9.793, 1.883], [0.222, 5.807, 2.46], [8.7, 5.511, 4.835], [7.45, 5.993, 1.203], [0.297, 8.01, 4.418], [1.901, 6.552, 6.198], [2.762, 8.474, 3.761], [6.695, 1.105, 2.115], [2.911, 5.529, 3.772], [4.065, 4.876, 7.045], [1.534, 9.071, 9.246], [9.203, 2.186, 2.542]], "O": [[8.106, 0.411, 6.605], [7.069, 3.472, 3.672], [6.393, 4.826, 8.759], [5.43, 9.709, 4.283], [7.066, 8.092, 5.428], [6.914, 8.413, 8.004], [6.83, 8.584, 0.958], [4.449, 7.36, 5.357], [1.044, 0.839, 4.271], [6.535, 4.216, 6.03], [4.283, 9.854, 1.977], [2.3, 4.386, 1.345], [3.131, 7.672, 1.15], [4.453, 1.948, 3.732], [2.709, 6.607, 8.795], [9.665, 7.492, 0.434], [1.772, 9.127, 6.513], [5.334, 2.65, 7.67], [8.153, 7.597, 3.004], [3.021, 0.93, 7.94], [9.32, 8.013, 6.952], [7.146, 3.325, 0.955], [3.502, 2.96, 9.342], [6.199, 0.542, 9.355], [3.232, 2.518, 6.171], [5.133, 9.908, 6.868], [0.49, 1.147, 7.388], [8.776, 2.898, 7.936], [1.335, 3.43, 3.656], [4.36, 8.609, 9.002]], "Si": [[7.849, 8.731, 6.724], [2.119, 3.566, 9.899], [0.743, 7.835, 6.082], [2.558, 5.558, 7.555], [5.611, 4.26, 7.452], [0.197, 2.292, 3.999], [5.7, 8.092, 4.571], [1.617, 0.129, 7.881], [9.903, 3.641, 8.881], [7.929, 4.087, 5.019], [0.201, 9.011, 0.443], [5.606, 9.385, 8.294], [7.172, 0.183, 0.662], [1.655, 4.851, 2.805], [5.256, 0.779, 2.951], [1.149, 9.262, 3.491], [7.355, 4.701, 0.106], [7.529, 2.595, 2.366], [0.005, 1.38, 1.222], [6.89, 7.366, 2.005], [3.909, 8.321, 2.408], [2.958, 8.016, 9.51], [9.264, 6.642, 3.785], [2.935, 6.899, 4.759], [9.046, 1.739, 6.787], [9.23, 6.032, 1.009], [3.717, 2.442, 7.777]], "Y": [[3.587, 0.415, 5.517], [4.237, 3.901, 4.781]]}}, "run_times": ["a learned potential's quench at 7 K/ps in LAMMPS, 4 melts to a run, 4 runs (402 atoms): 3,526 to 3,896 s each on 4 vCPUs (AMD EPYC).", "a learned potential's quench of 6 small cells in LAMMPS (80 atoms): 209 s on 4 vCPUs (AMD EPYC).", "r²SCAN relaxation, 6 runs (77 to 80 atoms): 15 to 71 s each on 16 vCPUs (AMD EPYC, Intel Xeon).", "r²SCAN single point, 6 runs (77 to 80 atoms): 6 to 12 s each on 16 vCPUs (AMD EPYC, Intel Xeon).", "HSE06 single point, 6 runs (77 to 80 atoms): 12 to 46 s each on 16 vCPUs (AMD EPYC, Intel Xeon)."]}